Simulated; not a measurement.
{"property": "how strain changes a point defect's energies", "host": "zinc-blende InP", "formula": "InP", "defect": "Bi on a site of In", "symbol": "Bi_In", "method": "Plane-wave PAW DFT, in a supercell of 256 sites with one k-point away from Γ, Gaussian smearing of 0.01 eV and no symmetry, at 0 K and without vibrations, dispersion or spin–orbit coupling. Each charge starts from its own lowest site, structure and spin, which a search of many sites, rebonded shapes and random moves had found in r²SCAN and HSE06, without strain. HSE06 relaxed the atoms to 0.005 eV/Å without strain, and to 0.01 at each strain of the series. DD-r²SCAN and r²SCAN each moved the atoms again, without strain. Each method has its own lattice and elastic constants, and its cutoff's middle is 390 eV in HSE06, 450 eV in DD-r²SCAN and 450 eV in r²SCAN. DD-r²SCAN is a dielectric-dependent global hybrid on r²SCAN, whose 10.3% of exact exchange is the inverse of r²SCAN's optical permittivity. Each relaxed cell was searched for lower electronic states, with an open shell's net spin held. A strained one starts from the unstrained structure and magnetic order, so another form may come lower under strain. Dipoles come from the stress less the perfect supercell's, averaged over the defect's own symmetry. Charged formation energies have Kumagai and Oba's correction, with r²SCAN's static permittivity and its slope in the strain. Their dipoles take the band edge's own slope, in place of the program's estimated offset.", "known_error": "Against measurements, and as a share of their mean size, HSE06 missed the volumes of 12 dopants in Si, Ge, GaAs and diamond by 20% on average, the pressure shifts of 16 levels in Si, Ge, GaAs and InP by 19%, and the traceless dipoles of 6 defects in Si and diamond by 26%, with every clear sign right. Most of those levels' shifts are largely the band's own. No other host was checked, and so no oxide or nitride.", "definitions": "Strain and stress are positive in tension. The conventional cell's a lies along x and its b in the plane of x and y, and tensors are listed as xx, yy, zz, yz, xz and xy. The elastic dipole is minus the formation energy's slope in the strain, with the atoms' chemical potentials fixed. The relaxation volume is that energy's slope in the pressure, where 1 Å³ is 6.24 meV/GPa. It's the crystal's change of volume at a fixed number of sites. An atom's listed neighbours are only its nearest, and may leave out bonds that are over about a tenth longer. A charged defect's values depend on where its electrons go, and have the Fermi level tied to the valence band's top unless they name the conduction band. Where a strain splits either edge, dipoles and slopes take its mean, while the series takes the highest valence state and the lowest conduction one. Under biaxial strain the crystal is a film on the named plane with a free face, and under uniaxial stress a bar along the named direction with free sides, both by linear elasticity.", "notes": [], "host_crystal": {"space_group": "F-43m", "a_b_c_Å": {"HSE06": [5.902, 5.902, 5.902], "DD-r²SCAN": [5.892, 5.892, 5.892], "r²SCAN": [5.907, 5.907, 5.907]}, "volume_per_atom_Å3": {"HSE06": 25.7, "DD-r²SCAN": 25.57, "r²SCAN": 25.76}, "bulk_modulus_GPa": {"HSE06": 69, "DD-r²SCAN": 71, "r²SCAN": 68}, "elastic_constants_in_HSE06_GPa": {"C11": 100, "C12": 54, "C44": 47}, "band_gap_eV": {"HSE06": 1.36, "DD-r²SCAN": 1.53, "r²SCAN": 1.03}, "gap_under_pressure_meV_per_GPa": {"HSE06": 88.5, "DD-r²SCAN": 87.7, "r²SCAN": 85.5}, "dipole_to_add_per_unit_charge_for_the_conduction_band_in_HSE06_eV": [6.1, 6.1, 6.1, 0.0, 0.0, 0.0]}, "states": [{"charge": 2, "net_spin_μB": 0, "structure_in_HSE06": {"point_group_within_0.04_Å": "-43m", "in_words": "One Bi has 4 P at 2.62 Å, and lies on a site of In, which in the perfect crystal has 4 neighbours at a mean 2.56 Å.", "nearest_atoms_Å": ["Bi 0.00 0.00 0.00", "P -1.51 -1.51 -1.51", "P 1.51 1.51 -1.51", "P 1.51 -1.51 1.51", "P -1.51 1.51 1.51"]}, "Bader_charges_and_volumes_in_HSE06": "Bi +0.78 e and 28.2 Å³; the perfect host's In +0.99 e and 21.4 Å³; the perfect host's P -0.99 e and 30.0 Å³", "elastic_dipole_eV": {"HSE06": [5.1, 5.1, 5.1, 0.0, 0.0, 0.0], "DD-r²SCAN": [5.3, 5.3, 5.3, 0.0, 0.0, 0.0], "r²SCAN": [5.5, 5.5, 5.5, 0.0, 0.0, 0.0]}, "relaxation_volume_Å3": {"HSE06": 11.8, "DD-r²SCAN": 12.0, "r²SCAN": 12.8}, "relaxation_volume_with_the_Fermi_level_at_the_conduction_band_Å3": {"HSE06": 40.1, "DD-r²SCAN": 40.1, "r²SCAN": 40.2}, "slopes_of_the_formation_energy": {"meV_per_%_of_biaxial_strain": {"(0 0 1)": {"HSE06": -47, "DD-r²SCAN": -49, "r²SCAN": -50}}, "meV_per_%_of_strain_under_uniaxial_stress": {"[1 1 0]": {"HSE06": -23, "DD-r²SCAN": -24, "r²SCAN": -25}}}}, {"charge": 1, "net_spin_μB": 1, "structure_in_HSE06": {"point_group_within_0.04_Å": "-43m", "in_words": "One Bi has 4 P at 2.69 Å, and lies on a site of In, which in the perfect crystal has 4 neighbours at a mean 2.56 Å. The largest moments, in μB, are 0.17 on P, 0.17 on P, 0.17 on P and 0.17 on P.", "nearest_atoms_Å": ["Bi 0.00 0.00 0.00", "P -1.55 -1.55 -1.56", "P 1.55 1.55 -1.56", "P 1.56 -1.56 1.55", "P -1.56 1.56 1.55"]}, "Bader_charges_and_volumes_in_HSE06": "Bi +0.84 e and 29.0 Å³", "elastic_dipole_eV": {"HSE06": [5.6, 5.6, 5.6, 0.0, 0.0, 0.0], "DD-r²SCAN": [5.8, 5.8, 5.8, 0.0, 0.0, 0.0], "r²SCAN": [5.8, 5.8, 5.8, 0.0, 0.0, 0.0]}, "relaxation_volume_Å3": {"HSE06": 13.0, "DD-r²SCAN": 13.2, "r²SCAN": 13.6}, "relaxation_volume_with_the_Fermi_level_at_the_conduction_band_Å3": {"HSE06": 27.2, "DD-r²SCAN": 27.2, "r²SCAN": 27.2}, "slopes_of_the_formation_energy": {"meV_per_%_of_biaxial_strain": {"(0 0 1)": {"HSE06": -52, "DD-r²SCAN": -53, "r²SCAN": -52}}, "meV_per_%_of_strain_under_uniaxial_stress": {"[1 1 0]": {"HSE06": -26, "DD-r²SCAN": -26, "r²SCAN": -26}}}}, {"charge": 0, "net_spin_μB": 0, "structure_in_HSE06": {"point_group_within_0.04_Å": "-43m", "in_words": "One Bi has 4 P at 2.75 Å, and lies on a site of In, which in the perfect crystal has 4 neighbours at a mean 2.56 Å.", "nearest_atoms_Å": ["Bi 0.00 0.00 0.00", "P -1.59 -1.59 -1.59", "P 1.59 1.59 -1.59", "P 1.59 -1.59 1.59", "P -1.59 1.59 1.59"]}, "Bader_charges_and_volumes_in_HSE06": "Bi +0.91 e and 29.2 Å³", "elastic_dipole_eV": {"HSE06": [6.5, 6.5, 6.5, 0.0, 0.0, 0.0], "DD-r²SCAN": [6.8, 6.8, 6.8, 0.0, 0.0, 0.0], "r²SCAN": [6.5, 6.5, 6.5, 0.0, 0.0, 0.0]}, "relaxation_volume_Å3": {"HSE06": 15.2, "DD-r²SCAN": 15.2, "r²SCAN": 15.4}, "slopes_of_the_formation_energy": {"meV_per_%_of_biaxial_strain": {"(0 0 1)": {"HSE06": -61, "DD-r²SCAN": -61, "r²SCAN": -59}}, "meV_per_%_of_strain_under_uniaxial_stress": {"[1 1 0]": {"HSE06": -30, "DD-r²SCAN": -30, "r²SCAN": -30}}}}], "levels": [{"transition": "(+2/+1)", "notes": ["In r²SCAN it lies outside the gap."], "above_the_valence_band_eV": {"HSE06": 0.28, "DD-r²SCAN": 0.24, "r²SCAN": 0.0}, "growth_of_its_distance_from_the_valence_band_meV_per_GPa": {"HSE06": 7, "DD-r²SCAN": 7, "r²SCAN": 4}, "growth_of_its_distance_from_the_conduction_band_meV_per_GPa": {"HSE06": 81, "DD-r²SCAN": 81, "r²SCAN": 81}}, {"transition": "(+1/0)", "above_the_valence_band_eV": {"HSE06": 0.74, "DD-r²SCAN": 0.77, "r²SCAN": 0.49}, "growth_of_its_distance_from_the_valence_band_meV_per_GPa": {"HSE06": 14, "DD-r²SCAN": 13, "r²SCAN": 11}, "growth_of_its_distance_from_the_conduction_band_meV_per_GPa": {"HSE06": 75, "DD-r²SCAN": 75, "r²SCAN": 74}}], "agreement_of_the_methods": "Each of the defect's volumes and slopes has 3 methods. Of the 15 that aren't close to zero, they agree on every sign, and their range is a median 3% of the largest size. They agree on the order of the charges' volumes.", "series_in_HSE06": {"hydrostatic_pressure": {"volume_change_%": [-1.5, 0.0, 1.5], "pressure_GPa": [1.08, 0.0, -1.0], "band_gap_eV": [1.456, 1.364, 1.272], "charge_+2": {"change_in_formation_energy_meV": [78, 0, -75], "the_same_at_the_conduction_band_meV": [261, 0, -260], "mean_distance_from_Bi_to_its_4_nearest_P_Å": [2.604, 2.615, 2.627]}, "charge_+1": {"change_in_formation_energy_meV": [86, 0, -82], "the_same_at_the_conduction_band_meV": [177, 0, -175], "mean_distance_from_Bi_to_its_4_nearest_P_Å": [2.68, 2.694, 2.706]}, "charge_0": {"change_in_formation_energy_meV": [100, 0, -97], "mean_distance_from_Bi_to_its_4_nearest_P_Å": [2.738, 2.75, 2.762]}, "(+2/+1)_above_the_valence_band_eV": [0.29, 0.282, 0.274], "(+1/0)_above_the_valence_band_eV": [0.753, 0.739, 0.725]}, "biaxial_strain_on_(0 0 1)": {"strain_%": [-2.0, -1.0, 0.0, 1.0, 2.0], "stress_GPa": [-2.05, -0.99, 0.0, 0.94, 1.82], "volume_change_per_unit_strain": 0.93, "band_gap_eV": [1.398, 1.384, 1.364, 1.24, 1.119], "rise_of_the_valence_top_beyond_its_mean_slope_meV": [75, 36, 0, 66, 127], "what_spin–orbit_coupling_would_add_to_that_rise_meV": [-3, -2, 0, -21, -28], "charge_+2": {"change_in_formation_energy_meV": [240, 118, 0, 83, 156], "the_same_at_the_conduction_band_meV": [308, 157, 0, -165, -335], "mean_distance_from_Bi_to_its_4_nearest_P_Å": [2.601, 2.608, 2.615, 2.623, 2.63]}, "charge_+1": {"change_in_formation_energy_meV": [173, 86, 0, 12, 18], "the_same_at_the_conduction_band_meV": [207, 106, 0, -112, -228], "mean_distance_from_Bi_to_its_4_nearest_P_Å": [2.679, 2.686, 2.694, 2.701, 2.709]}, "charge_0": {"change_in_formation_energy_meV": [110, 58, 0, -63, -131], "mean_distance_from_Bi_to_its_4_nearest_P_Å": [2.735, 2.742, 2.75, 2.759, 2.765]}, "(+2/+1)_above_the_valence_band_eV": [0.215, 0.25, 0.282, 0.211, 0.144], "(+1/0)_above_the_valence_band_eV": [0.677, 0.711, 0.739, 0.664, 0.59]}, "uniaxial_stress_along_[1 1 0]": {"strain_%": [-1.0, 0.0, 1.0], "stress_GPa": [-0.97, 0.0, 0.94], "volume_change_per_unit_strain": 0.46, "band_gap_eV": [1.339, 1.364, 1.302], "rise_of_the_valence_top_beyond_its_mean_slope_meV": [51, 0, 32], "what_spin–orbit_coupling_would_add_to_that_rise_meV": [-18, 0, -8], "charge_+2": {"change_in_formation_energy_meV": [126, 0, 41], "the_same_at_the_conduction_band_meV": [75, 0, -84], "mean_distance_from_Bi_to_its_4_nearest_P_Å": [2.612, 2.615, 2.619]}, "charge_+1": {"change_in_formation_energy_meV": [75, 0, 4], "the_same_at_the_conduction_band_meV": [49, 0, -58], "mean_distance_from_Bi_to_its_4_nearest_P_Å": [2.69, 2.694, 2.697]}, "charge_0": {"change_in_formation_energy_meV": [26, 0, -35], "mean_distance_from_Bi_to_its_4_nearest_P_Å": [2.746, 2.75, 2.753]}, "(+2/+1)_above_the_valence_band_eV": [0.231, 0.282, 0.245], "(+1/0)_above_the_valence_band_eV": [0.69, 0.739, 0.7]}}, "run_times": ["HSE06 relaxation and search for lower states of the perfect supercell, in the DFT code (256 atoms): 72 s on one H200.", "HSE06 relaxation and search for lower states, in the DFT code, 3 runs (256 atoms): 71 to 97 s each on one H100.", "HSE06 relaxations and searches for lower states under strain of the perfect supercell, in the DFT code, 3 runs (256 atoms): 112 to 225 s each on one H200.", "HSE06 relaxations and searches for lower states under strain, in the DFT code, 3 runs (256 atoms): 490 to 514 s each on one H100.", "DD-r²SCAN relaxation and search for lower states of the perfect supercell, in the DFT code (256 atoms): 83 s on one H200.", "DD-r²SCAN relaxation and search for lower states, in the DFT code, 3 runs (256 atoms): 93 to 130 s each on one H100.", "r²SCAN relaxation and search for lower states of the perfect supercell, in the DFT code (256 atoms): 167 s on 32 vCPUs (AMD EPYC).", "r²SCAN relaxation and search for lower states, in the DFT code, 3 runs (256 atoms): 298 to 867 s each on 32 vCPUs (AMD EPYC 9755)."]}